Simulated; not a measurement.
{"property": "nucleation of a metal on a surface: a small cluster, flat against heaped", "metal": "Ag", "atoms": 6, "substrate": "bare WC(0001), ending in W", "series": ["Ag clusters on bare WC(0001), ending in W, by the number of atoms", "Clusters of 6 atoms on bare WC(0001), ending in W, by the metal", "Clusters of 6 Ag atoms, by the substrate"], "slab": "The slab was cut from the bulk crystal, with 7 atomic layers, and W outermost on both sides. The lowest 3 are held at the bulk's places. Its cell has 84 atoms.", "method": "Plane-wave PAW DFT, with a dipole correction, a 3×3 k-mesh and 0.15 eV of Gaussian smearing, from which the energies are extrapolated to none. r²SCAN+rVV10 (cutoff 450 eV) chose the structures. RPBE (420 eV) and PBEsol (420 eV) relaxed those again wherever they give a value, with no wider search. All are on r²SCAN+rVV10's lattice. In the DFT code each final energy had a search for lower electronic states with collinear spins, which doesn't try every magnetic order. There is no spin–orbit, zero-point or thermal term, and no vibrations were calculated. The free atom is in each method's lowest state, which needn't be the real atom's.", "search": "The learned potentials PET-MAD-S v1.6.0 and PET-OMat-S v1.0.0 (with D3) and a third one relaxed 490 random, grown and altered starts, and any that split or came within 4.3 Å of its periodic image was dropped. r²SCAN+rVV10 at 450 eV on a 2×2 k-mesh shifted off Γ began to relax 21 of their low structures, and went on with 6, of which 4 had the full settings. A potential also chose some of the relaxations' steps, but every structure here ends on DFT's own forces (at most 0.06 eV/Å, or 0.08 in the other relaxed methods).", "definitions": "A cluster is heaped if an atom sits on top of others, or stands over 1.2 Å above one and clearly further from the slab, so an upright one counts. Any other is called flat, and can be tilted, puckered or even three-dimensional. Either may be a saddle. One under which a bond of the slab has parted counts apart, as reacted. Reactions, alloying and defects weren't searched for. But for their difference, the energies are of the lower of flat and heaped, and a positive binding is a gain.", "known_errors": "This method missed our own marks against measurements. In r²SCAN+rVV10, dimers' binding on metals had a median error of 47% (0.09 eV; always guessing the measured median gives 34%), too strong in 6 of 14, with the right sign in 10 of 11 changes over 0.1 eV. Lone atoms' binding, nearly all on metals, had a median error of 26% (0.53 eV; always guessing the measured median gives 15%), too strong in 21 of 26, with the right sign in 48 of 62 changes over 0.1 eV. Whether the flat cluster of six is the lower gave the observed wetting in 50 of 59 pairs, and wrongly said 'wets' in 9 and 'does not wet' in 0, while guessing that metals alone are wetted gets 50. No nitride, silica or passivated face was among these. A search of twice the effort from another seed, on 25 random pairs of this sort, ended over 0.1 eV lower for 8 of 129 structures and as much higher for 1 (by at most 1.2 eV, or 11% of that one's binding against free atoms). It found 6 forms that the first hadn't, and missed 3. With a denser mesh (and a metal one layer thicker) or a wider sheet, the binding per atom of 12 clusters of four against free atoms moved by at most 0.09 eV (2%). Heaped less flat moved by at most 0.11 eV (10% of its mean size), but for one case whose new search missed the lowest heap, by 2.0 eV.", "doubts": ["Some of these results are doubtful; see the notes after them."], "energies_eV": {"heaped less flat, for the whole cluster (positive if flat is lower)": {"r²SCAN+rVV10": 0.54, "RPBE": 0.27, "PBEsol": 0.61}, "binding per atom, against lone adatoms": {"r²SCAN+rVV10": 0.06, "RPBE": -0.01, "PBEsol": 0.14}, "binding of the last atom, against a lone adatom": {"r²SCAN+rVV10": 0.15, "RPBE": 0.01, "PBEsol": 0.23}, "energy per atom over the bulk metal": {"r²SCAN+rVV10": 0.0, "RPBE": -0.15, "PBEsol": -0.08}, "binding per atom, against free atoms": {"r²SCAN+rVV10": 3.17, "RPBE": 2.17, "PBEsol": 3.16}, "binding against two clusters, of 4 and 2 atoms": {"r²SCAN+rVV10": 0.39, "RPBE": 0.19, "PBEsol": 0.49}, "binding against two clusters, of 3 and 3 atoms": {"r²SCAN+rVV10": 0.42, "RPBE": 0.15, "PBEsol": 0.48}}, "agreement_on_the_sign": {"heaped less flat, for the whole cluster (positive if flat is lower)": "all 3 methods agree", "binding per atom, against lone adatoms": "too close to tell, as a value is within 0.04 eV of zero"}, "structures_in_r²SCAN+rVV10": {"surface_cell_ang": [[10.07, 0.0], [-5.04, 8.72]], "flat": {"shape": "planar", "raised_atoms": 0, "distances_between_neighbours_ang": [2.82, 2.82, 2.83, 2.83, 2.83, 2.84, 2.84, 2.88, 2.89], "each_atom's_nearest_in_the_slab_ang": ["W 2.75, W 2.86, W 2.87", "W 2.74, W 2.86, W 2.90", "W 2.77, W 2.79, W 2.84", "W 2.76, W 2.89, W 2.91", "W 2.77, W 2.86, W 2.86", "W 2.87, W 2.90, W 2.96"], "heights_over_the_clean_slab's_highest_atom_but_H_ang": [2.27, 2.29, 2.22, 2.32, 2.28, 2.4], "largest_move_of_a_slab_atom_but_H_ang": 0.07, "bader_charge_e": -1.37, "atoms'_Hirshfeld_moments_muB": [0.0, 0.0, 0.0, 0.0, 0.0, 0.0], "moment_of_the_cell_muB": 0.0, "work_function_eV": 4.0, "binding_within_the_cluster_lifted_off_and_frozen_eV": 8.7, "binding_of_that_frozen_cluster_to_the_slab_eV": 10.31, "distance_to_its_periodic_image_ang": 5.1, "atoms_from_its_middle_ang": ["Ag 0.45 -2.60 -0.02", "Ag 2.88 -1.16 -0.01", "Ag 0.38 3.10 -0.08", "Ag -2.05 1.63 0.02", "Ag -2.06 -1.19 -0.01", "Ag 0.40 0.22 0.11"], "nearest_slab_atoms_ang": ["W 1.30 -1.21 -2.24", "W -1.26 0.26 -2.24", "W -1.28 3.17 -2.30", "W 1.32 1.69 -2.29", "W 1.29 4.62 -2.29", "W -1.27 -2.71 -2.31", "W -3.79 -1.22 -2.29", "W 3.82 0.26 -2.32", "W 1.28 -4.15 -2.30", "W 3.81 -2.68 -2.29", "W -3.79 1.70 -2.31"]}, "heaped": {"shape": "three-dimensional", "raised_atoms": 1, "distances_between_neighbours_ang": [2.65, 2.75, 2.76, 2.84, 2.84, 2.85, 2.85, 2.91, 2.94, 2.94], "each_atom's_nearest_in_the_slab_ang": ["W 2.75, W 2.89, W 2.90", "W 4.67", "W 2.81, W 2.84, W 2.85", "W 2.82, W 2.82, W 2.83", "W 2.75, W 2.89, W 2.90", "W 2.81, W 2.84, W 2.85"], "heights_over_the_clean_slab's_highest_atom_but_H_ang": [2.3, 4.4, 2.28, 2.26, 2.3, 2.28], "largest_move_of_a_slab_atom_but_H_ang": 0.06, "bader_charge_e": -1.16, "atoms'_Hirshfeld_moments_muB": [0.0, 0.0, 0.0, 0.0, 0.0, 0.0], "moment_of_the_cell_muB": 0.0, "work_function_eV": 3.88, "binding_within_the_cluster_lifted_off_and_frozen_eV": 8.29, "binding_of_that_frozen_cluster_to_the_slab_eV": 10.17, "distance_to_its_periodic_image_ang": 5.1, "atoms_from_its_middle_ang": ["Ag 2.99 -0.49 -0.34", "Ag -0.21 -0.37 1.76", "Ag 0.55 -1.96 -0.36", "Ag 0.57 0.98 -0.38", "Ag -1.92 2.34 -0.34", "Ag -1.97 -0.50 -0.36"], "nearest_slab_atoms_ang": ["W -1.17 0.99 -2.60", "W 1.44 -0.52 -2.60", "W 1.42 2.46 -2.63", "W 1.41 -3.43 -2.63", "W -3.68 -0.50 -2.63", "W -1.15 -1.99 -2.65", "W -3.67 2.42 -2.64", "W 3.93 -1.97 -2.64", "W -1.12 3.89 -2.65", "W 3.93 0.98 -2.65"]}}, "lone_adatom": {"binding_against_the_free_atom_eV": {"r²SCAN+rVV10": 3.11, "RPBE": 2.18, "PBEsol": 3.02}, "in_r²SCAN+rVV10": {"each_atom's_nearest_in_the_slab_ang": ["W 2.77, W 2.77, W 2.77"], "heights_over_the_clean_slab's_highest_atom_but_H_ang": [2.17], "largest_move_of_a_slab_atom_but_H_ang": 0.05, "bader_charge_e": -0.19, "atoms'_Hirshfeld_moments_muB": [0.0], "moment_of_the_cell_muB": 0.0, "work_function_eV": 4.34}}, "free_atom's_unpaired_electrons": {"r²SCAN+rVV10": 1.0, "RPBE": 1.0, "PBEsol": 1.0}, "bulk_metal_cohesive_energy_eV": {"r²SCAN+rVV10": 3.17, "RPBE": 2.02, "PBEsol": 3.09}, "clean_slab_in_r²SCAN+rVV10": {"work_function_eV": 5.18}, "other_runs": "Those of the lone adatom, the clean slab and the other references are in this pair's record of two atoms, and each smaller cluster's in its own.", "notes_on_the_results": {"doubts": ["With 4 and 6 Ag a learned potential gave a lower structure that came too near its periodic image, such as an endless chain, so a larger cell may hold a lower and longer shape."]}, "run_times": ["relaxations with a learned potential, and not DFT, 5 runs (90 atoms): 1 to 23 s each on one shared H100.", "search for a cluster's structures on the learned potential PET-MAD-S v1.6.0 (90 atoms): 241 s on 8 vCPUs (Intel Xeon).", "search for a cluster's structures on the learned potential PET-OMat-S v1.0.0 (90 atoms): 213 s on 8 vCPUs (Intel Xeon).", "r²SCAN+rVV10 points of a first look at a cluster, in the DFT code, 8 runs (90 atoms): 61 to 140 s each on 8 vCPUs (AMD EPYC, AMD EPYC 9755, Intel Xeon).", "r²SCAN+rVV10 points of a first look at a cluster (first steps chosen on PET-OMat-S v1.0.0, corrected to them), in the DFT code, 6 runs (90 atoms): 77 to 155 s each on 8 vCPUs (AMD EPYC, AMD EPYC 9755, Intel Xeon).", "r²SCAN+rVV10 points of a first look at a cluster (first steps chosen on PET-MAD-S v1.6.0, corrected to them), in the DFT code, 7 runs (90 atoms): 90 to 197 s each on 8 vCPUs (AMD EPYC 9755, Intel Xeon).", "r²SCAN+rVV10 points that relax a cluster, with the search for lower states (first steps chosen on PET-OMat-S v1.0.0, corrected to them), in the DFT code (90 atoms): 887 s on 16 vCPUs (Intel Xeon).", "r²SCAN+rVV10 points that relax a cluster, with the search for lower states (first steps chosen on PET-MAD-S v1.6.0, corrected to them), in the DFT code, 2 runs (90 atoms): 493 to 1,247 s each on 16 vCPUs (AMD EPYC, Intel Xeon).", "r²SCAN+rVV10 points that relax a cluster, with the search for lower states, in the DFT code (90 atoms): 1,256 s on 16 vCPUs (Intel Xeon).", "RPBE points that relax a cluster, with the search for lower states (first steps chosen on PET-MAD-S v1.6.0, corrected to them), in the DFT code, 2 runs (90 atoms): 238 to 318 s each on 16 vCPUs (AMD EPYC).", "PBEsol points that relax a cluster, with the search for lower states (first steps chosen on PET-MAD-S v1.6.0, corrected to them), in the DFT code, 2 runs (90 atoms): 289 to 703 s each on 16 vCPUs (AMD EPYC, Intel Xeon).", "r²SCAN+rVV10 single points of a cluster lifted off its slab, with the search for lower states, in the DFT code, 2 runs (6 atoms): 93 to 264 s each on 8 vCPUs (Intel Xeon)."]}